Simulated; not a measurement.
{"reaction": "Ru(PF3)4 + HCl → RuHCl(PF3)4", "what": "Oxidative addition in the gas: the metal inserts into the Cl–H bond of HCl.", "about": "One reaction of two uncharged molecules in the gas. The first is a precursor for atomic layer or chemical vapour deposition, a fragment of one or the product of its earlier exchanges, and the other a co-reactant, etchant, by-product or radical that it may meet. Such reactions run where doses overlap, and are only analogues of those on a surface. The reaction was listed by rule, so the same pair may react faster in another way, and its molecules may never have been made. Each is taken as a monomer, though some, such as BH3 and many of Al's, dimerise. Formulas show which atoms are joined, and no multiple bonds.", "method": {"program": "PySCF 2.15.1, in Gaussian basis sets with density fitting. Elements beyond Kr have scalar-relativistic core potentials, and lighter ones no relativity.", "search": "The learned potential OrbMol-v2 searched each molecule's shapes, conformers and spins. It sought the path from random guesses with the bonds half made, and by drawing the free molecules together, and followed each saddle down on both sides. Isomers of one complex are taken to interconvert freely.", "structures": "The lowest few forms of each molecule and the lowest path's saddles were relaxed in ωB97X-D3(BJ), in def2-TZVP with def2-SVP on C and H. So were that path's intermediates, and the reactants' complex and the deepest one where the potential binds them by over 34 kJ/mol, in one whole spin. That functional also gave the harmonic vibrations (by finite differences), the dipoles, the Mayer bond orders and the Hirshfeld charges, whose free atoms are spherical, spin-restricted Hartree–Fock ones.", "energies": "Single points on those structures in def2-TZVPD, with no counterpoise correction. ωB97M-V is the main method, and each molecule has the spin that is lowest in it. Open shells are unrestricted, and so is a singlet saddle, pair's complex or molecule with a partly filled d shell, where ωB97X-D3(BJ) finds that lower. Those states were tested for stability only in that functional, from which the others start. The d⁰ molecules of Cr, Ru and Os were tested too, unless a doubt says otherwise, but are taken as open shells only where all four functionals prefer that by 8 kJ/mol or more, since exact exchange favours it. Other singlet molecules are restricted and untested. r²SCAN has no exact exchange, and usually puts barriers too low. Spin–orbit coupling is left out, but for the levels of free O, OH and halogen atoms, which are from separate first-order PBE0 runs in our DFT code.", "thermal_terms": "Ideal gases at 1 bar, of rigid rotors with unscaled harmonic vibrations, each in one conformer. The entropy of modes under about 100 cm⁻¹ is damped by Grimme's formula. All the methods share these terms.", "rates": "Transition-state theory from the free reactants over each saddle, with Eckart's tunnelling. That is in series with their meeting, as hard spheres 5 Å across, and with the products' parting, by detailed balance with such a meeting (or for a single product, with its falling apart at kT/h). They're forward rates, in the limit of high pressure, with any complex in a steady state. An error of 10 kJ/mol changes one eightfold at 300 °C. The shared entropies' error can be tenfold too, and isn't in the spread."}, "known_errors": ["Against measurements on small molecules, ωB97M-V missed three of our five marks. Its reaction enthalpies are off by 7 kJ/mol on average (8%) in 27 cases with no transition metal, which passed, and by 20 (24%) in 14 with one, which missed. Its 16 rates of abstraction are off threefold on average, which passed. Its 12 other rates are off twentyfold, and their changes between like cases by 106%, which missed. The worst are its only two of transition metals: Ti(NMe2)4 with NH3 is ten million times too slow, for no known reason, and Fe(CO)4 with H2, which changes spin, 20,000 times too fast. Its 20 activation energies are off by 7 kJ/mol (42%), which missed. In that order CCSD(T), which lacks that Ti case, is off by 6%, 16%, elevenfold, eightfold and 21%. Four more cases have no calculated rate. Nearly all the rates are of silanes and germanes, and none is of Mo, W, Ru, Rh or Ir, nor of an exchange between centres, a silylation, an addition to an oxo or a transfer of O.", "In 47 random cases with a rate, most of them small, a separate search from other random starts gave one over ten times higher in 1 (2%), by 300,000 times, and over ten times lower in 2.", "DFT refines only the potential's lowest saddle for a stage, unless that fails. "], "molecules": {"Ru(PF3)4": {"spin": "singlet", "charges_e": ["Ru -0.05"], "dipole_D": 1.68, "symmetry_number": 2}, "HCl": {"spin": "singlet", "reacting_bonds": ["Cl–H 1.28 Å, order 0.99"], "charges_e": ["Cl -0.13"], "dipole_D": 1.26, "symmetry_number": 1}, "RuHCl(PF3)4": {"spin": "singlet", "reacting_bonds": ["Ru–Cl 2.41 Å, order 0.81", "Ru–H 1.62 Å, order 0.80"], "charges_e": ["Ru +0.01"], "dipole_D": 2.97, "symmetry_number": 1}}, "the_parted_bond_in_the_product": "Cl–H 2.91 Å, order 0.00", "reaction_enthalpy_at_298_K_kJ_mol": {"ωB97M-V": -187.6, "PW6B95-D3(BJ)": -164.8, "PBE0-D3(BJ)": -172.7, "r²SCAN-D4": -182.6, "range": "22.8 kJ/mol, 13% of their mean size", "signs": "agree"}, "of_which_zero_point_kJ_mol": 9.4, "reaction_entropy_at_298_K_J_mol_K": -154.7, "ωB97M-V_reaction_free_energy_at_1_bar_kJ_mol": {"100 °C": -129.7, "200 °C": -113.8, "300 °C": -98.0, "400 °C": -82.3}, "paths": [{"whole_spin": "singlet", "tries": 128, "path": "The lowest found. A lower one may exist.", "stages": [{"saddle_between": "the reactants' complex and the product, by descents on the potential, whose saddle is like this one", "enthalpy_over_the_free_reactants_at_298_K_kJ_mol": {"ωB97M-V": -49.8, "PW6B95-D3(BJ)": -37.3, "PBE0-D3(BJ)": -47.5, "r²SCAN-D4": -58.4, "range": "21.1 kJ/mol, 44% of their mean size", "signs": "agree"}, "of_which_zero_point_kJ_mol": -1.1, "entropy_at_298_K_J_mol_K": -148.8, "parting": ["Cl–H 1.41 Å, order 0.64"], "forming": ["Ru–Cl 2.61 Å, order 0.48", "Ru–H 1.90 Å, order 0.28"], "charge_on_the_first_reactants_atoms_e": 0.01, "structure_Å": "Ru 0.00 0.00 0.00; F 2.82 -1.18 -0.97; P 1.64 -1.40 0.03; F 2.52 -1.57 1.32; F 1.42 -2.92 -0.29; F -0.84 2.84 -1.57; P 0.23 1.71 -1.35; F 1.45 2.66 -1.12; F 0.48 1.40 -2.87; F 2.42 1.48 1.65; P 0.90 1.16 1.68; F 0.36 2.59 1.97; F 0.79 0.57 3.12; F -2.11 -0.51 -2.45; P -0.99 -1.18 -1.61; F -0.13 -1.75 -2.77; F -1.75 -2.47 -1.21; Cl -2.16 -0.25 1.44; H -0.98 -1.01 1.29"}], "lowest_complexes_found": [{"what": "the reactants' complex", "enthalpy_over_the_free_reactants_at_298_K_kJ_mol": {"ωB97M-V": -50.9, "PW6B95-D3(BJ)": -41.0, "PBE0-D3(BJ)": -47.5, "r²SCAN-D4": -46.0, "range": "9.9 kJ/mol, 21% of their mean size", "signs": "agree"}, "entropy_at_298_K_J_mol_K": -133.9, "parting": ["Cl–H 1.29 Å, order 0.94"], "forming": ["Ru–Cl 2.58 Å, order 0.43", "Ru–H 3.13 Å, order 0.00"], "charge_on_the_first_reactants_atoms_e": -0.2}]}], "rates": {"°C": [100, 200, 300, 400], "log10_rate_constant_cm3_per_molecule_and_s": {"ωB97M-V": [-9.4, -9.4, -9.7, -10.1], "PW6B95-D3(BJ)": [-9.6, -10.1, -10.6, -11.0], "PBE0-D3(BJ)": [-9.4, -9.5, -9.8, -10.3], "r²SCAN-D4": [-9.4, -9.4, -9.4, -9.6], "range": [0.2, 0.7, 1.2, 1.4]}, "ωB97M-V_log10_chance_per_collision": [0.0, -0.1, -0.4, -0.8], "ωB97M-V_limited_at_300_°C_by": "a saddle", "ωB97M-V_tunnelling_factor_at_the_highest_saddle": [1.0, 1.0, 1.0, 1.0]}, "doubts": ["A single product has to lose its energy in collisions, so at a reactor's low pressure the rate can be far lower, or the product may fall apart in another way.", "Some of these results are doubtful; see the notes after them."], "notes_on_the_results": {"doubts": ["Its highest saddle lies below the free reactants in electronic energy, where transition-state theory overstates the rate. No barrier was sought on the way into the complex before it."]}, "run_times": ["search over shapes, conformers and spins, with the learned potential OrbMol-v2, 3 runs (2 to 19 atoms): 10 to 88 s each on 4 vCPUs (AMD EPYC, Intel Xeon).", "ωB97X-D3(BJ) relaxations and vibrations, and single points in four functionals, in PySCF, 2 runs (17 to 19 atoms): 16,957 to 22,175 s each on 32 vCPUs (AMD EPYC, Intel Xeon).", "ωB97X-D3(BJ) relaxations and vibrations, and single points in four functionals, in PySCF (2 atoms): 8 s on 4 vCPUs (AMD EPYC).", "search for a reaction's path, with the learned potential OrbMol-v2, 2 runs (19 atoms): 341 to 546 s each on 16 vCPUs (AMD EPYC).", "ωB97X-D3(BJ) saddle search and vibrations, and single points in four functionals, in PySCF (19 atoms): 5,467 s on 32 vCPUs (AMD EPYC).", "ωB97X-D3(BJ) relaxation of a complex, its vibrations, and single points in four functionals, in PySCF (19 atoms): 13,471 s on 32 vCPUs (Intel Xeon)."]}